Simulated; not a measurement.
{"material": "P6₂22 NbSi₂(0001) on P2₁/c As₂Se₃(010)", "family": "metals on semiconductors and insulators", "design": {"substrate": "As2Se3", "film": "NbSi2", "fit": 1}, "method": "One abrupt interface between two stoichiometric slabs in vacuum, at 0 K, with the film strained to the substrate. Indices are on the axes of each space group's standard setting. Each crystal was relaxed beforehand in r²SCAN+rVV10 in VASP. The learned potential PET-MAD ranked its faces and endings, and with D3 chose the arrangement, and but for magnetic metals and some other magnets set the film's thinning and inner displacements and each slab's far face, which DFT holds as they are. r²SCAN+rVV10 in our DFT code (PAW, 480 eV, dipole correction) relaxed up to 6 Å on each side of the interface, and the same atoms of each slab alone, for up to three pairs of endings. The values are those of the pair with the highest work of separation less the cost of its two cuts, which is the potential's less what the bare slabs gain in DFT. Band edges are those of the unstrained bulk crystals in HSE06, plus any spin–orbit shift from r²SCAN in VASP, lined up by the atoms' potentials in each slab's middle, and followed to the interface along any field there.", "check_against_measurements": {"summary": "The barriers were compared with published measurements on 249 pairs, whatever face was measured and with a pair's two barriers related by its measured gap, and were 0.45 eV off for electrons and 0.53 for holes (root mean square), with the largest misses on wide gaps. Their differences between two substrates under one metal beat predicting none, though for electrons only narrowly without the gaps of over 5 eV, but those between two metals on one substrate didn't: they were 0.44 eV off against 0.38, though 70% of those measured at 0.2 eV or more had the right sign. The works were compared with those of 62 pairs, mostly from liquid drops on ceramics or glass and then raised by 28% (the median by which the solid metals' calculated surface energies exceed their liquids' measured surface tensions), and were 0.76 J/m² too high on average, most of all on nitrides, SiC and diamond, and their differences were worse than predicting none (1.04 against 0.54 J/m²). The dipole is unchecked. Where two metals' barriers were calculated to differ by 0.65 eV or more, the measured difference was typically a third of that, so a ranking of metals is the calculation's, and may not hold in real contacts. The 25 electron barriers that were calculated at 0.6 eV or less, with 1.5 eV or more for holes, were 0.5 eV too low on average. About a fifth of the library was added after this comparison: most of its magnets, ordered alloys and semimetals, every crystal of over 24 atoms, and those with Pr, Nd or a noble gas. Eleven electron barriers with those metals, seven of them Cr's, were then 0.77 eV off, or 0.43 without Cr on BN, which was 2.2 eV too low. Three more were stopped unfinished.", "properties": {"electron barrier": {"bar": "missed, with an error in a change of substrate of 0.63 eV, against a bar of 0.40 and 1.31 for predicting no change", "least_change_taken_as_resolved": "0.65 eV"}, "hole barrier": {"bar": "missed, with an error in a change of substrate of 0.80 eV, against a bar of 0.40 and 1.71 for predicting no change", "least_change_taken_as_resolved": "0.8 eV"}}, "failed": {"a barrier's change between two metals on one substrate": "an error of 0.44 eV, against a bar of 0.40 and 0.38 for predicting no change", "work of separation": "an error in a change of 1.04 J/m², against a bar of 0.45 and 0.54 for predicting no change"}}, "known_limit": "Against measurements of liquid metals on crystals with a gap, this method's works of separation did worse than predicting no change. They are those of ideal, clean faces, and can be many times the measured ones, above all on diamond, SiC and nitrides.", "warnings": ["Nothing tests how far the two crystals would react in time, or whether this interface could be grown. Other faces, endings or oxygen contents can give very different values."], "caution": "Some of these results are doubtful; see the notes after them.", "substrate": {"formula": "As2Se3", "space_group": "P2_1/c", "lattice_lengths_A": [4.306, 9.982, 12.828], "face": "(010)", "cells_in_the_ending": 1, "outer_planes_before_relaxing": "Se₂, As₂Se at 1.0 Å, As₂Se at 2.2 Å, Se₂ at 3.0 Å", "on_the_relaxed_bare_face": "each element's outermost atom lies at a depth of 0.0 Å for Se and 0.8 Å for As", "hse06_gap_eV": 1.96, "r2scan_rvv10_gap_without_spin_orbit_coupling_eV": 1.47, "spin_orbit_coupling_included": true, "bare_ionisation_energy_eV": 5.66, "bare_electron_affinity_eV": 3.69}, "film": {"formula": "NbSi2", "space_group": "P6_222", "lattice_lengths_A": [4.785, 4.785, 6.576], "face": "(0001)", "cells_in_the_ending": 1, "outer_planes_before_relaxing": "NbSi₂, NbSi₂ at 2.2 Å", "on_the_relaxed_bare_face": "each element's outermost atom lies at a depth of 0.0 Å for Si and 0.2 Å for Nb", "note": "The lattice lengths are the unstrained crystal's, and the bare levels the strained film's.", "bare_work_function_eV": 4.16}, "fit": "5 cells of NbSi₂(0001) on 2 of As₂Se₃(010), with [1-100] along [100], in 104.4 Å² and 190 atoms; the film is strained by +4.0% and +1.3% in the plane and −0.9% along its normal", "values": {"electron_barrier_eV": 1.1, "hole_barrier_eV": 0.86, "work_of_separation_J_per_m2": 1.57, "shortest_distance_across_A": 2.34, "interface_dipole_eV": -0.63}, "standard_errors": {}, "definitions": {"electron_barrier_eV": "The substrate's conduction edge less the Fermi level.", "hole_barrier_eV": "The Fermi level less the substrate's valence edge.", "work_of_separation_J_per_m2": "The energy to part the interface into two relaxed slabs, with the film still strained.", "shortest_distance_across_A": "The shortest distance between an atom of the substrate and one of the film.", "interface_dipole_eV": "How far joining raises the film's levels against the substrate's, from where a common vacuum level puts them."}, "search": ["the learned potential PET-MAD, with D3's dispersion, relaxed 32 placings, and has a work of separation of 1.41 J/m² for this one", "As₂Se₃ ends, before relaxing and in one cell of its face, in Se₂, As₂Se at 1.0 Å, As₂Se at 2.2 Å, Se₂ at 3.0 Å", "NbSi₂ ends, before relaxing and in one cell of its face, in NbSi₂, NbSi₂ at 2.2 Å", "NbSi₂ is chiral, and the search may have laid it in either hand"], "other_endings": [], "bonding": "shortest distance across 2.34 Å (Si–As, the film's atom first); contacts within 1.17 times their covalent radii and 0.7 Å of both atoms' shortest: Si–As 2.9 per nm² at 2.34–2.46 Å, Si–Se 4.8 per nm² at 2.38–2.62 Å, Nb–Se 6.7 per nm² at 2.61–3.03 Å, Nb–As 4.8 per nm² at 2.69–3.03 Å", "structure": {"cell_A": [[-8.613, 0.0, 0.0], [-4.197, -12.122, 0.0], [0.0, 0.0, 50.4]], "symbols": "Se Se As As Se Se As As Se Se Se Se As As Se Se As As Se Se Se Se As As Se Se As As Se Se Se Se As As Se Se As As Se Se Se Se As As Se Se As As Se Se Se Se As As Se Se As As Se Se Se Se As As Se Se As As Se Se Se Se As As Se Se As As Se Se Se Se As As Se Se As As Se Se Se Se As As Se Se As As Se Se Nb Si Si Nb Si Si Nb Si Si Nb Si Si Nb Si Si Nb Si Si Nb Si Si Nb Si Si Nb Si Si Nb Si Si Nb Si Si Nb Si Si Nb Si Si Nb Si Si Nb Si Si Nb Si Si Nb Si Si Nb Si Si Nb Si Si Nb Si Si Nb Si Si Nb Si Si Nb Si Si Nb Si Si Nb Si Si Nb Si Si Nb Si Si Nb Si Si Nb Si Si Nb Si Si", "substrate_atoms": 100, "positions_from_the_learned_potential_A": [[-6.19, -1.75, 7.09], [-6.12, -7.16, 7.25], [-4.65, -0.07, 7.94], [-4.56, -8.83, 8.08], [-8.17, -4.48, 8.14], [-5.97, -10.55, 9.08], [-6.76, -2.78, 9.17], [-6.76, -6.1, 9.29], [-8.33, -1.12, 10.0], [-8.29, -7.8, 10.18], [-4.38, -4.2, 12.08], [-4.33, -10.94, 12.36], [-5.89, -5.93, 12.92], [-5.9, -9.26, 13.14], [-6.7, -1.47, 13.19], [-4.49, -7.53, 14.15], [-8.1, -3.2, 14.19], [-7.99, -11.99, 14.41], [-6.53, -4.88, 14.98], [-6.48, -10.26, 15.26], [-6.33, -1.86, 17.07], [-6.28, -7.25, 17.35], [-4.82, -0.13, 17.91], [-4.71, -8.92, 18.13], [-8.32, -4.59, 18.18], [-6.11, -10.65, 19.14], [-6.91, -2.86, 19.19], [-6.92, -6.2, 19.4], [-8.48, -1.18, 19.97], [-8.43, -7.92, 20.25], [-4.38, -4.2, 22.06], [-4.33, -10.94, 22.34], [-5.89, -5.93, 22.9], [-5.9, -9.26, 23.12], [-6.7, -1.47, 23.17], [-4.49, -7.53, 24.13], [-8.1, -3.2, 24.18], [-7.99, -11.99, 24.39], [-6.53, -4.88, 24.96], [-6.48, -10.26, 25.24], [-6.19, -1.82, 27.13], [-6.17, -7.3, 27.26], [-4.78, -0.06, 28.05], [-4.8, -9.19, 27.89], [-8.14, -4.61, 28.44], [-6.27, -10.82, 28.94], [-6.65, -2.86, 29.25], [-6.64, -6.28, 29.4], [-8.06, -1.07, 30.12], [-8.2, -8.09, 30.16], [-1.88, -1.75, 7.09], [-10.43, -7.16, 7.25], [-0.34, -0.07, 7.94], [-8.87, -8.83, 8.08], [-3.87, -4.48, 8.14], [-10.28, -10.55, 9.08], [-2.45, -2.78, 9.17], [-2.45, -6.1, 9.29], [-4.03, -1.12, 10.0], [-3.98, -7.8, 10.18], [-8.69, -4.2, 12.08], [-8.63, -10.94, 12.36], [-10.19, -5.93, 12.92], [-10.2, -9.26, 13.14], [-2.39, -1.47, 13.19], [-8.8, -7.53, 14.15], [-3.8, -3.2, 14.19], [-12.29, -11.99, 14.41], [-2.23, -4.88, 14.98], [-10.78, -10.26, 15.26], [-2.02, -1.86, 17.07], [-10.58, -7.25, 17.35], [-0.52, -0.13, 17.91], [-9.01, -8.92, 18.13], [-4.01, -4.59, 18.18], [-10.42, -10.65, 19.14], [-2.61, -2.86, 19.19], [-2.62, -6.2, 19.4], [-4.18, -1.18, 19.97], [-4.12, -7.92, 20.25], [-8.69, -4.2, 22.06], [-8.63, -10.94, 22.34], [-10.19, -5.93, 22.9], [-10.2, -9.26, 23.12], [-2.39, -1.47, 23.17], [-8.8, -7.53, 24.13], [-3.8, -3.2, 24.18], [-12.29, -11.99, 24.39], [-2.23, -4.88, 24.96], [-10.78, -10.26, 25.24], [-2.38, -2.06, 27.39], [-10.94, -7.11, 27.48], [-0.83, -0.5, 27.81], [-9.32, -8.76, 27.97], [-4.29, -4.7, 29.78], [-10.59, -10.54, 28.93], [-1.8, -3.34, 30.9], [-2.79, -6.55, 29.87], [-4.33, -1.03, 30.3], [-4.42, -8.35, 30.2], [-1.94, -3.37, 43.24], [-9.09, -5.87, 43.31], [-7.7, -3.3, 43.31], [-8.4, -4.59, 41.14], [-1.29, -2.11, 41.16], [-6.9, -7.07, 41.16], [-8.38, -7.01, 39.01], [-9.87, -4.64, 38.99], [-6.93, -4.54, 39.0], [-1.95, -3.38, 36.82], [-9.18, -5.79, 36.84], [-7.6, -3.37, 36.84], [-8.4, -4.58, 34.69], [-1.23, -2.12, 34.66], [-6.91, -7.06, 34.7], [-8.37, -7.07, 32.58], [-9.84, -4.87, 32.55], [-6.93, -4.64, 32.47], [-6.23, -5.8, 43.24], [-4.76, -8.3, 43.31], [-3.37, -5.72, 43.31], [-4.07, -7.01, 41.14], [-5.57, -4.53, 41.16], [-11.19, -9.49, 41.16], [-4.05, -9.43, 39.01], [-5.54, -7.06, 38.99], [-2.6, -6.96, 39.0], [-6.24, -5.79, 36.83], [-4.86, -8.22, 36.85], [-3.28, -5.79, 36.84], [-4.08, -7.01, 34.7], [-5.57, -4.54, 34.62], [-11.21, -9.49, 34.7], [-4.06, -9.44, 32.57], [-5.63, -6.94, 32.58], [-2.57, -7.05, 32.55], [-6.19, -10.65, 43.24], [-0.52, -1.03, 43.31], [-11.94, -10.57, 43.31], [-12.64, -11.86, 41.14], [-5.53, -9.38, 41.16], [-6.95, -2.22, 41.16], [-8.42, -2.16, 39.01], [-5.5, -11.91, 38.99], [-11.17, -11.81, 39.0], [-6.19, -10.65, 36.85], [-0.62, -0.95, 36.84], [-11.85, -10.65, 36.85], [-12.64, -11.85, 34.7], [-5.51, -9.38, 34.7], [-6.95, -2.22, 34.67], [-8.38, -2.09, 32.51], [-5.52, -11.76, 32.52], [-11.11, -11.82, 32.57], [-10.51, -8.22, 43.24], [-9.05, -10.72, 43.31], [-7.65, -8.15, 43.31], [-8.36, -9.44, 41.14], [-9.86, -6.96, 41.16], [-6.86, -11.91, 41.16], [-8.33, -11.86, 39.01], [-9.83, -9.48, 38.99], [-6.88, -9.39, 39.0], [-10.52, -8.22, 36.84], [-9.14, -10.64, 36.84], [-7.57, -8.22, 36.85], [-8.36, -9.43, 34.69], [-9.84, -6.96, 34.7], [-6.86, -11.89, 34.68], [-8.35, -11.83, 32.54], [-9.93, -9.45, 32.55], [-6.8, -9.51, 32.57], [-6.27, -0.95, 43.24], [-4.81, -3.45, 43.31], [-3.41, -0.87, 43.31], [-4.12, -2.16, 41.14], [-9.81, -11.81, 41.16], [-2.62, -4.64, 41.16], [-4.09, -4.59, 39.01], [-5.59, -2.21, 38.99], [-2.64, -2.11, 39.0], [-6.27, -0.95, 36.84], [-4.9, -3.37, 36.82], [-3.34, -0.96, 36.83], [-4.11, -2.16, 34.65], [-9.79, -11.8, 34.68], [-2.66, -4.63, 34.63], [-4.12, -4.62, 32.45], [-5.65, -2.17, 32.5], [-2.58, -1.89, 32.56]], "relaxed_positions_A": [[-6.19, -1.75, 7.09], [-6.12, -7.16, 7.25], [-4.65, -0.07, 7.94], [-4.56, -8.83, 8.08], [-8.17, -4.48, 8.14], [-5.97, -10.55, 9.08], [-6.76, -2.78, 9.17], [-6.76, -6.1, 9.29], [-8.33, -1.12, 10.0], [-8.29, -7.8, 10.18], [-4.38, -4.2, 12.08], [-4.33, -10.94, 12.36], [-5.89, -5.93, 12.92], [-5.9, -9.26, 13.14], [-6.7, -1.47, 13.19], [-4.49, -7.53, 14.15], [-8.1, -3.2, 14.19], [-7.99, -11.99, 14.41], [-6.53, -4.88, 14.98], [-6.48, -10.26, 15.26], [-6.33, -1.86, 17.07], [-6.28, -7.25, 17.35], [-4.82, -0.13, 17.91], [-4.71, -8.92, 18.13], [-8.32, -4.59, 18.18], [-6.11, -10.65, 19.14], [-6.91, -2.86, 19.19], [-6.92, -6.2, 19.4], [-8.48, -1.18, 19.97], [-8.43, -7.92, 20.25], [-4.38, -4.2, 22.06], [-4.33, -10.94, 22.34], [-5.89, -5.93, 22.9], [-5.9, -9.26, 23.12], [-6.7, -1.47, 23.17], [-4.49, -7.53, 24.13], [-8.1, -3.2, 24.18], [-7.99, -11.99, 24.39], [-6.53, -4.88, 24.96], [-6.48, -10.26, 25.24], [-7.27, -1.56, 28.17], [-6.89, -7.44, 28.04], [-5.36, -0.16, 28.44], [-5.1, -9.01, 28.15], [-8.45, -4.64, 29.03], [-6.27, -10.98, 28.85], [-7.23, -3.07, 30.47], [-7.22, -6.22, 30.3], [-8.31, 0.24, 31.05], [-8.16, -9.34, 31.08], [-1.88, -1.75, 7.09], [-10.43, -7.16, 7.25], [-0.34, -0.07, 7.94], [-8.87, -8.83, 8.08], [-3.87, -4.48, 8.14], [-10.28, -10.55, 9.08], [-2.45, -2.78, 9.17], [-2.45, -6.1, 9.29], [-4.03, -1.12, 10.0], [-3.98, -7.8, 10.18], [-8.69, -4.2, 12.08], [-8.63, -10.94, 12.36], [-10.19, -5.93, 12.92], [-10.2, -9.26, 13.14], [-2.39, -1.47, 13.19], [-8.8, -7.53, 14.15], [-3.8, -3.2, 14.19], [-12.29, -11.99, 14.41], [-2.23, -4.88, 14.98], [-10.78, -10.26, 15.26], [-2.02, -1.86, 17.07], [-10.58, -7.25, 17.35], [-0.52, -0.13, 17.91], [-9.01, -8.92, 18.13], [-4.01, -4.59, 18.18], [-10.42, -10.65, 19.14], [-2.61, -2.86, 19.19], [-2.62, -6.2, 19.4], [-4.18, -1.18, 19.97], [-4.12, -7.92, 20.25], [-8.69, -4.2, 22.06], [-8.63, -10.94, 22.34], [-10.19, -5.93, 22.9], [-10.2, -9.26, 23.12], [-2.39, -1.47, 23.17], [-8.8, -7.53, 24.13], [-3.8, -3.2, 24.18], [-12.29, -11.99, 24.39], [-2.23, -4.88, 24.96], [-10.78, -10.26, 25.24], [-2.3, -2.17, 27.4], [-10.7, -6.97, 27.67], [-0.95, -0.39, 27.25], [-9.38, -8.75, 27.4], [-5.03, -4.61, 30.31], [-10.61, -10.2, 28.97], [-1.84, -3.32, 31.17], [-3.01, -6.34, 30.5], [-4.33, -1.06, 30.61], [-4.6, -8.19, 30.63], [-1.82, -3.35, 43.58], [-8.97, -5.85, 43.65], [-7.58, -3.28, 43.64], [-8.28, -4.57, 41.47], [-1.17, -2.08, 41.49], [-6.78, -7.04, 41.5], [-8.26, -6.99, 39.34], [-9.75, -4.61, 39.33], [-6.81, -4.52, 39.33], [-1.82, -3.35, 37.13], [-9.08, -5.78, 37.17], [-7.48, -3.35, 37.17], [-8.31, -4.55, 35.01], [-1.13, -2.09, 34.96], [-6.81, -7.07, 35.0], [-8.17, -7.01, 32.81], [-9.7, -4.81, 32.84], [-6.88, -4.59, 32.8], [-6.11, -5.77, 43.58], [-4.64, -8.28, 43.65], [-3.25, -5.7, 43.64], [-3.95, -6.99, 41.47], [-5.45, -4.51, 41.49], [-11.07, -9.47, 41.5], [-3.93, -9.41, 39.34], [-5.42, -7.04, 39.33], [-2.48, -6.94, 39.33], [-6.12, -5.77, 37.15], [-4.73, -8.18, 37.17], [-3.15, -5.77, 37.15], [-3.93, -6.99, 34.97], [-5.46, -4.48, 34.95], [-11.1, -9.49, 35.03], [-3.94, -9.47, 32.88], [-5.49, -6.99, 32.89], [-2.37, -7.07, 32.76], [-6.07, -10.62, 43.58], [-0.4, -1.0, 43.65], [-11.82, -10.55, 43.64], [-12.52, -11.84, 41.47], [-5.41, -9.36, 41.49], [-6.82, -2.19, 41.5], [-8.3, -2.14, 39.34], [-5.38, -11.89, 39.33], [-11.05, -11.79, 39.33], [-6.06, -10.63, 37.18], [-0.51, -0.93, 37.16], [-11.73, -10.65, 37.18], [-12.53, -11.82, 34.98], [-5.34, -9.33, 35.05], [-6.84, -2.22, 34.96], [-8.25, -2.11, 32.77], [-5.49, -11.76, 32.85], [-10.94, -11.85, 32.87], [-10.39, -8.2, 43.58], [-8.93, -10.7, 43.65], [-7.53, -8.13, 43.64], [-8.24, -9.41, 41.47], [-9.73, -6.93, 41.49], [-6.74, -11.89, 41.5], [-8.21, -11.84, 39.34], [-9.71, -9.46, 39.33], [-6.76, -9.37, 39.33], [-10.41, -8.2, 37.17], [-9.03, -10.61, 37.18], [-7.43, -8.2, 37.17], [-8.24, -9.41, 34.99], [-9.7, -6.92, 34.99], [-6.8, -11.88, 35.03], [-8.23, -11.77, 32.86], [-9.84, -9.4, 32.84], [-6.64, -9.45, 32.91], [-6.15, -0.93, 43.58], [-4.69, -3.43, 43.65], [-3.29, -0.85, 43.64], [-4.0, -2.14, 41.47], [-9.69, -11.78, 41.49], [-2.5, -4.62, 41.5], [-3.97, -4.56, 39.34], [-5.47, -2.19, 39.33], [-2.52, -2.09, 39.33], [-6.15, -0.93, 37.16], [-4.78, -3.36, 37.15], [-3.2, -0.94, 37.16], [-4.02, -2.15, 34.94], [-9.64, -11.75, 35.03], [-2.52, -4.63, 34.92], [-4.08, -4.63, 32.74], [-5.52, -2.02, 32.73], [-2.48, -1.85, 32.88]], "largest_force_eV_per_A": 0.045}, "notes_on_the_results": {"warnings": ["The joined cell has rearranged, moving an atom of Se in As₂Se₃ by 2.4 Å, and another search could end elsewhere.", "The crystals have begun to react or mix, and the values include that. These atoms have lost at least half of their shortest bonds to their own crystal, and are bonded to the other: 3 Se of As₂Se₃ (from As to Si) and 1 As of As₂Se₃ (from Se to Si)."]}, "run_times": ["structure search with the learned potential PET-MAD and D3 (190 atoms): 488 s on 16 vCPUs (AMD EPYC).", "r²SCAN+rVV10 potentials and edges of a bulk crystal in our DFT code (20 atoms): 7 s on 16 vCPUs (AMD EPYC).", "HSE06 band edges of a bulk crystal in our DFT code (20 atoms): 35 s on 16 vCPUs (AMD EPYC).", "r²SCAN+rVV10 relaxation of a slab in our DFT code, 4 runs (90 to 190 atoms): 33 to 3,750 s each on 16 vCPUs (AMD EPYC, Intel Xeon).", "r²SCAN+rVV10 single point of a slab in our DFT code (190 atoms): 370 s on 60 vCPUs (Intel Xeon).", "r²SCAN+rVV10 single point of a slab in our DFT code, 2 runs (90 to 100 atoms): 127 to 183 s each on 16 vCPUs (AMD EPYC, Intel Xeon)."]}